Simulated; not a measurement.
{"formula": "FrBiO2", "space_group": "C2/c", "property": "Bader charges", "method": {"name": "r²SCAN+rVV10, with Bader's analysis of the density", "program": "our DFT code", "known_error": "In our tests on over 100 crystals, our DFT code's and VASP's mean charges of an element differed by 0.01 e in the median, and by about 0.3 e at most, in perchlorates, where our DFT code's match a calculation with all the electrons."}, "notes": ["A Bader charge is not an oxidation state: in a salt it's usually smaller, and in an alloy it also counts how the atoms share the space.", "Our own script averages the atoms' charges, and gives any maximum of the density on a bond between two like atoms of a non-metal or metalloid to those atoms.", "The values leave out spin–orbit coupling.", "The remaining notes are on the crystal's structure and ground state.", "Nearly all the compounds of Fr from which the hull is built are copies of like elements' compounds, so a missing competing phase is likelier than usual.", "Without spin–orbit coupling, a wide gap in r²SCAN+rVV10 of an oxide of Bi is typically within about 10% of the measured edge of absorption."], "structure": {"cell": {"a": 8.284, "b": 9.459, "c": 5.95, "beta": 121.79}, "sites": [["Fr", "4e", 0, 0.1431, 0.25], ["Bi", "4e", 0, 0.5872, 0.25], ["O", "8f", 0.1738, 0.4478, 0.2033]], "relaxed_in": "r²SCAN+rVV10", "starting_structure": "a guess, made by putting other elements into another crystal's structure, with its cell estimated from like compounds, by learned potentials and a fit to DFT's volumes"}, "values": {"mean_charges_e": {"Fr": 0.85, "Bi": 1.68, "O": -1.26}, "mean_basin_volumes_Å3": {"Fr": 38.5, "Bi": 26.7, "O": 17.0}}, "ground_state": {"method": "r²SCAN+rVV10", "program": "our DFT code", "energy_above_hull_meV_per_atom": 0, "magnetic_order": "none"}, "run_times": {"this_property": ["Our DFT code, r²SCAN+rVV10 single point with Bader charges (8 atoms, 192 k-points): 63 s on 4 vCPUs (Intel Xeon)."]}}